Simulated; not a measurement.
{"material": "Pnma NiSi(011) on Pnnm RuAs₂(010)", "family": "metals on semiconductors and insulators", "design": {"substrate": "RuAs2", "film": "NiSi", "fit": 1}, "method": "One abrupt interface between two stoichiometric slabs in vacuum, at 0 K, with the film strained to the substrate. Indices are on the axes of each space group's standard setting. Each crystal was relaxed beforehand in r²SCAN+rVV10 in VASP. The learned potential PET-MAD ranked its faces and endings, and with D3 chose the arrangement, and but for magnetic metals and some other magnets set the film's thinning and inner displacements and each slab's far face, which DFT holds as they are. r²SCAN+rVV10 in our DFT code (PAW, 480 eV, dipole correction) relaxed up to 6 Å on each side of the interface, and the same atoms of each slab alone, for up to three pairs of endings. The values are those of the pair with the highest work of separation less the cost of its two cuts, which is the potential's less what the bare slabs gain in DFT. Band edges are those of the unstrained bulk crystals in HSE06, plus any spin–orbit shift from r²SCAN in VASP, lined up by the atoms' potentials in each slab's middle, and followed to the interface along any field there.", "check_against_measurements": {"summary": "The barriers were compared with published measurements on 249 pairs, whatever face was measured and with a pair's two barriers related by its measured gap, and were 0.45 eV off for electrons and 0.53 for holes (root mean square), with the largest misses on wide gaps. Their differences between two substrates under one metal beat predicting none, though for electrons only narrowly without the gaps of over 5 eV, but those between two metals on one substrate didn't: they were 0.44 eV off against 0.38, though 70% of those measured at 0.2 eV or more had the right sign. The works were compared with those of 62 pairs, mostly from liquid drops on ceramics or glass and then raised by 28% (the median by which the solid metals' calculated surface energies exceed their liquids' measured surface tensions), and were 0.76 J/m² too high on average, most of all on nitrides, SiC and diamond, and their differences were worse than predicting none (1.04 against 0.54 J/m²). The dipole is unchecked. Where two metals' barriers were calculated to differ by 0.65 eV or more, the measured difference was typically a third of that, so a ranking of metals is the calculation's, and may not hold in real contacts. The 25 electron barriers that were calculated at 0.6 eV or less, with 1.5 eV or more for holes, were 0.5 eV too low on average. About a fifth of the library was added after this comparison: most of its magnets, ordered alloys and semimetals, every crystal of over 24 atoms, and those with Pr, Nd or a noble gas. Eleven electron barriers with those metals, seven of them Cr's, were then 0.77 eV off, or 0.43 without Cr on BN, which was 2.2 eV too low. Three more were stopped unfinished.", "properties": {"electron barrier": {"bar": "missed, with an error in a change of substrate of 0.63 eV, against a bar of 0.40 and 1.31 for predicting no change", "least_change_taken_as_resolved": "0.65 eV"}, "hole barrier": {"bar": "missed, with an error in a change of substrate of 0.80 eV, against a bar of 0.40 and 1.71 for predicting no change", "least_change_taken_as_resolved": "0.8 eV"}}, "failed": {"a barrier's change between two metals on one substrate": "an error of 0.44 eV, against a bar of 0.40 and 0.38 for predicting no change", "work of separation": "an error in a change of 1.04 J/m², against a bar of 0.45 and 0.54 for predicting no change"}}, "known_limit": "Against measurements of liquid metals on crystals with a gap, this method's works of separation did worse than predicting no change. They are those of ideal, clean faces, and can be many times the measured ones, above all on diamond, SiC and nitrides.", "warnings": ["Nothing tests how far the two crystals would react in time, or whether this interface could be grown. Other faces, endings or oxygen contents can give very different values."], "caution": "Some of these results are doubtful; see the notes after them.", "substrate": {"formula": "RuAs2", "space_group": "Pnnm", "lattice_lengths_A": [5.427, 6.193, 2.992], "face": "(010)", "cells_in_the_ending": 1, "outer_planes_before_relaxing": "As, Ru at 0.8 Å, As at 1.7 Å", "on_the_relaxed_bare_face": "each element's outermost atom lies at a depth of 0.0 Å for As and 1.0 Å for Ru", "hse06_gap_eV": 1.0, "r2scan_rvv10_gap_without_spin_orbit_coupling_eV": 0.62, "spin_orbit_coupling_included": true, "bare_ionisation_energy_eV": 5.88, "bare_electron_affinity_eV": 4.89}, "film": {"formula": "NiSi", "space_group": "Pnma", "lattice_lengths_A": [5.109, 3.329, 5.567], "face": "(011)", "cells_in_the_ending": 1, "outer_planes_before_relaxing": "Si₂, Ni₂ at 0.8 Å, Ni₂ at 1.1 Å, Si₂ at 1.9 Å", "on_the_relaxed_bare_face": "each element's outermost atom lies at a depth of 0.0 Å for Si and 0.8 Å for Ni", "note": "The lattice lengths are the unstrained crystal's, and the bare levels the strained film's.", "bare_work_function_eV": 4.81}, "fit": "2 cells of NiSi(011) on 4 of RuAs₂(010), with [01-1] along [101], in 64.9 Å² and 176 atoms; the film is strained by +3.1% and −5.0% in the plane and +0.2% along its normal", "values": {"electron_barrier_eV": 0.02, "hole_barrier_eV": 0.98, "work_of_separation_J_per_m2": 2.1, "shortest_distance_across_A": 2.28, "interface_dipole_eV": -0.09}, "standard_errors": {"electron_barrier_eV": 0.2, "hole_barrier_eV": 0.2, "interface_dipole_eV": 0.2}, "definitions": {"electron_barrier_eV": "The substrate's conduction edge less the Fermi level.", "hole_barrier_eV": "The Fermi level less the substrate's valence edge.", "work_of_separation_J_per_m2": "The energy to part the interface into two relaxed slabs, with the film still strained.", "shortest_distance_across_A": "The shortest distance between an atom of the substrate and one of the film.", "interface_dipole_eV": "How far joining raises the film's levels against the substrate's, from where a common vacuum level puts them.", "standard_errors": "Rough allowances for tied endings, a field in a slab, charge in r²SCAN's bands or a semimetal's gap on the k-mesh. They aren't statistical, and leave out the method's own error."}, "search": ["the learned potential PET-MAD, with D3's dispersion, relaxed 32 placings, and has a work of separation of 2.41 J/m² for this one", "RuAs₂ ends, before relaxing and in one cell of its face, in As, Ru at 0.8 Å, As at 1.7 Å", "NiSi ends, before relaxing and in one cell of its face, in Si₂, Ni₂ at 0.8 Å, Ni₂ at 1.1 Å, Si₂ at 1.9 Å"], "other_endings": [], "bonding": "shortest distance across 2.28 Å (Si–As, the film's atom first); contacts within 1.17 times their covalent radii and 0.7 Å of both atoms' shortest: Si–As 4.6 per nm² at 2.28–2.44 Å, Ni–As 4.6 per nm² at 2.34–2.55 Å, Si–Ru 6.2 per nm² at 2.37–2.67 Å, Ni–Ru 1.5 per nm² at 3.05 Å", "structure": {"cell_A": [[2.992, 5.427, 0.0], [-8.975, 5.427, 0.0], [0.0, 0.0, 51.2]], "symbols": "As Ru As As Ru As As Ru As As Ru As As Ru As As Ru As As Ru As As Ru As As Ru As As Ru As As Ru As As Ru As As Ru As As Ru As As Ru As As Ru As As Ru As As Ru As As Ru As As Ru As As Ru As As Ru As As Ru As As Ru As As Ru As As Ru As As Ru As As Ru As As Ru As As Ru As As Ru As As Ru As Si Si Ni Ni Ni Ni Si Si Si Si Ni Ni Ni Ni Si Si Si Si Ni Ni Ni Ni Si Si Si Si Ni Ni Ni Ni Si Si Si Si Ni Ni Ni Ni Si Si Si Si Ni Ni Ni Ni Si Si Si Si Ni Ni Ni Ni Si Si Si Si Ni Ni Ni Ni Si Si Si Si Ni Ni Ni Ni Si Si Si Si Ni Ni Ni Ni Si Si", "substrate_atoms": 96, "positions_from_the_learned_potential_A": [[-5.98, 9.95, 6.66], [-4.49, 8.22, 7.6], [-5.98, 6.39, 8.32], [-4.48, 9.08, 9.79], [-5.98, 5.44, 10.6], [-4.48, 7.2, 11.43], [-5.98, 9.93, 12.86], [-4.49, 8.14, 13.69], [-5.98, 6.35, 14.51], [-4.49, 9.07, 15.96], [-5.98, 5.43, 16.78], [-4.49, 7.22, 17.61], [-5.98, 9.93, 19.05], [-4.49, 8.14, 19.88], [-5.98, 6.35, 20.71], [-4.49, 9.07, 22.15], [-5.98, 5.43, 22.97], [-4.49, 7.22, 23.8], [-5.98, 9.91, 25.21], [-4.47, 8.16, 26.07], [-5.96, 6.4, 26.94], [-4.41, 9.18, 28.3], [-5.96, 5.63, 29.25], [-4.24, 7.37, 29.92], [-5.98, 4.52, 6.66], [-4.49, 2.79, 7.6], [-2.98, 6.39, 8.32], [-4.48, 3.65, 9.79], [-2.99, 5.44, 10.6], [-1.49, 7.2, 11.43], [-5.98, 4.5, 12.86], [-1.5, 8.14, 13.69], [-2.99, 6.35, 14.51], [-4.49, 3.64, 15.96], [-2.99, 5.43, 16.78], [-1.5, 7.22, 17.61], [-5.98, 4.5, 19.05], [-1.5, 8.14, 19.88], [-2.99, 6.35, 20.71], [-4.49, 3.64, 22.15], [-2.99, 5.43, 22.97], [-1.5, 7.22, 23.8], [-5.99, 4.52, 25.25], [-4.5, 2.74, 26.04], [-2.98, 6.33, 26.86], [-4.52, 3.83, 28.21], [-2.96, 5.42, 29.17], [-1.49, 7.31, 29.57], [0.0, 4.52, 6.66], [1.5, 2.79, 7.6], [0.01, 0.96, 8.32], [1.5, 3.65, 9.79], [-8.97, 5.44, 10.6], [-7.47, 7.2, 11.43], [0.0, 4.5, 12.86], [1.5, 2.71, 13.69], [0.0, 0.93, 14.51], [1.5, 3.64, 15.96], [0.0, 0.0, 16.78], [-7.48, 7.22, 17.61], [0.0, 4.5, 19.05], [1.5, 2.71, 19.88], [0.0, 0.93, 20.71], [1.5, 3.64, 22.15], [0.0, 0.0, 22.97], [-7.48, 7.22, 23.8], [-0.02, 4.48, 25.23], [1.49, 2.72, 26.06], [-0.0, 0.91, 26.84], [1.48, 3.76, 28.25], [-8.94, 5.41, 29.13], [-7.66, 7.34, 29.79], [-2.99, 4.52, 6.66], [-1.5, 2.79, 7.6], [0.01, 6.39, 8.32], [-1.49, 3.65, 9.79], [0.01, 5.44, 10.6], [-1.49, 1.77, 11.43], [-2.99, 4.5, 12.86], [-1.5, 2.71, 13.69], [-0.0, 6.35, 14.51], [-1.5, 3.64, 15.96], [0.0, 5.43, 16.78], [-1.5, 1.79, 17.61], [-2.99, 4.5, 19.05], [-1.5, 2.71, 19.88], [-0.0, 6.35, 20.71], [-1.5, 3.64, 22.15], [0.0, 5.43, 22.97], [-1.5, 1.79, 23.8], [-2.98, 4.48, 25.22], [-1.51, 2.69, 26.08], [-0.02, 6.32, 26.88], [-1.53, 3.58, 28.37], [-0.08, 5.39, 29.17], [-1.53, 1.67, 30.08], [-0.59, 0.63, 44.53], [0.24, 3.85, 44.54], [-6.66, 9.39, 43.76], [-5.94, 5.32, 43.84], [0.99, 1.88, 43.53], [0.39, 5.86, 43.46], [-7.95, 5.16, 42.8], [-5.88, 7.41, 42.84], [1.63, 4.79, 41.8], [-0.49, 2.47, 41.81], [-7.38, 8.06, 41.05], [-3.74, 9.47, 41.04], [-8.68, 5.92, 40.69], [-0.41, 4.54, 40.71], [-5.75, 9.21, 39.89], [-6.61, 6.07, 39.9], [0.82, 3.32, 39.01], [-1.31, 1.03, 39.0], [-8.2, 6.61, 38.21], [-4.53, 7.99, 38.21], [-6.51, 9.89, 37.84], [-1.2, 3.08, 37.84], [-6.56, 7.75, 37.04], [-7.42, 4.61, 37.05], [0.01, 1.85, 36.15], [0.88, 5.0, 36.14], [-6.03, 10.56, 35.33], [-5.35, 6.53, 35.39], [1.64, 2.99, 35.0], [-1.99, 1.61, 34.96], [-7.37, 6.28, 34.2], [-5.23, 8.55, 34.21], [2.18, 5.84, 33.23], [0.06, 3.59, 33.22], [-6.77, 9.09, 32.59], [-6.28, 5.06, 32.46], [0.82, 1.62, 32.24], [0.17, 5.64, 32.15], [-5.28, 10.21, 31.31], [-6.05, 6.99, 31.5], [-5.08, 3.34, 44.53], [-4.25, 6.57, 44.54], [-2.17, 6.68, 43.76], [-1.45, 2.6, 43.84], [-3.5, 4.59, 43.53], [-4.09, 8.58, 43.46], [-3.47, 2.44, 42.8], [-1.4, 4.7, 42.84], [-2.86, 7.5, 41.8], [-4.97, 5.18, 41.81], [-2.89, 5.35, 41.05], [0.75, 6.75, 41.04], [-4.2, 3.2, 40.69], [-4.9, 7.25, 40.71], [-1.26, 6.49, 39.89], [-2.12, 3.36, 39.9], [-3.67, 6.04, 39.01], [-5.79, 3.74, 39.0], [-3.71, 3.89, 38.21], [-0.04, 5.28, 38.21], [-2.02, 7.17, 37.84], [-5.69, 5.79, 37.84], [-2.07, 5.03, 37.04], [-2.93, 1.9, 37.05], [-4.48, 4.55, 36.16], [-3.6, 7.71, 36.14], [-1.52, 7.85, 35.3], [-0.85, 3.81, 35.36], [-2.85, 5.69, 35.04], [-6.49, 4.33, 35.0], [-2.83, 3.57, 34.14], [-0.74, 5.83, 34.23], [-2.36, 8.63, 33.26], [-4.47, 6.19, 33.32], [-2.32, 6.43, 32.73], [-1.63, 2.46, 32.27], [-3.57, 4.39, 32.17], [-4.36, 8.25, 32.13], [-0.81, 7.68, 31.71], [-1.58, 4.67, 31.15]], "relaxed_positions_A": [[-5.98, 9.95, 6.66], [-4.49, 8.22, 7.6], [-5.98, 6.39, 8.32], [-4.48, 9.08, 9.79], [-5.98, 5.44, 10.6], [-4.48, 7.2, 11.43], [-5.98, 9.93, 12.86], [-4.49, 8.14, 13.69], [-5.98, 6.35, 14.51], [-4.49, 9.07, 15.96], [-5.98, 5.43, 16.78], [-4.49, 7.22, 17.61], [-5.98, 9.93, 19.05], [-4.49, 8.14, 19.88], [-5.98, 6.35, 20.71], [-4.49, 9.07, 22.15], [-5.98, 5.43, 22.97], [-4.49, 7.22, 23.8], [-5.98, 9.92, 25.22], [-4.46, 8.16, 26.07], [-5.98, 6.41, 26.94], [-4.43, 9.15, 28.31], [-5.98, 5.61, 29.26], [-4.24, 7.34, 29.94], [-5.98, 4.52, 6.66], [-4.49, 2.79, 7.6], [-2.98, 6.39, 8.32], [-4.48, 3.65, 9.79], [-2.99, 5.44, 10.6], [-1.49, 7.2, 11.43], [-5.98, 4.5, 12.86], [-1.5, 8.14, 13.69], [-2.99, 6.35, 14.51], [-4.49, 3.64, 15.96], [-2.99, 5.43, 16.78], [-1.5, 7.22, 17.61], [-5.98, 4.5, 19.05], [-1.5, 8.14, 19.88], [-2.99, 6.35, 20.71], [-4.49, 3.64, 22.15], [-2.99, 5.43, 22.97], [-1.5, 7.22, 23.8], [-5.99, 4.52, 25.25], [-4.5, 2.74, 26.05], [-2.98, 6.34, 26.86], [-4.51, 3.83, 28.22], [-2.95, 5.42, 29.18], [-1.47, 7.31, 29.6], [0.0, 4.52, 6.66], [1.5, 2.79, 7.6], [0.01, 0.96, 8.32], [1.5, 3.65, 9.79], [-8.97, 5.44, 10.6], [-7.47, 7.2, 11.43], [0.0, 4.5, 12.86], [1.5, 2.71, 13.69], [0.0, 0.93, 14.51], [1.5, 3.64, 15.96], [0.0, 0.0, 16.78], [-7.48, 7.22, 17.61], [0.0, 4.5, 19.05], [1.5, 2.71, 19.88], [0.0, 0.93, 20.71], [1.5, 3.64, 22.15], [0.0, 0.0, 22.97], [-7.48, 7.22, 23.8], [-0.02, 4.48, 25.23], [1.49, 2.72, 26.07], [-0.0, 0.91, 26.86], [1.47, 3.76, 28.27], [-8.91, 5.4, 29.16], [-7.65, 7.34, 29.81], [-2.99, 4.52, 6.66], [-1.5, 2.79, 7.6], [0.01, 6.39, 8.32], [-1.49, 3.65, 9.79], [0.01, 5.44, 10.6], [-1.49, 1.77, 11.43], [-2.99, 4.5, 12.86], [-1.5, 2.71, 13.69], [0.0, 6.35, 14.51], [-1.5, 3.64, 15.96], [0.0, 5.43, 16.78], [-1.5, 1.79, 17.61], [-2.99, 4.5, 19.05], [-1.5, 2.71, 19.88], [0.0, 6.35, 20.71], [-1.5, 3.64, 22.15], [0.0, 5.43, 22.97], [-1.5, 1.79, 23.8], [-2.98, 4.48, 25.22], [-1.51, 2.69, 26.08], [-0.02, 6.33, 26.88], [-1.52, 3.55, 28.38], [-0.1, 5.4, 29.16], [-1.54, 1.64, 30.1], [-0.59, 0.59, 44.6], [0.24, 3.81, 44.6], [-6.66, 9.35, 43.83], [-5.94, 5.28, 43.9], [0.99, 1.84, 43.59], [0.39, 5.83, 43.52], [-7.96, 5.12, 42.86], [-5.89, 7.37, 42.9], [1.62, 4.75, 41.86], [-0.49, 2.43, 41.88], [-7.38, 8.03, 41.11], [-3.74, 9.43, 41.1], [-8.69, 5.88, 40.75], [-0.42, 4.5, 40.77], [-5.75, 9.17, 39.95], [-6.61, 6.04, 39.96], [0.82, 3.28, 39.07], [-1.31, 0.99, 39.06], [-8.2, 6.57, 38.27], [-4.54, 7.96, 38.27], [-6.51, 9.85, 37.9], [-1.21, 3.04, 37.9], [-6.56, 7.71, 37.1], [-7.42, 4.57, 37.11], [0.01, 1.82, 36.21], [0.9, 4.95, 36.19], [-6.02, 10.54, 35.36], [-5.34, 6.51, 35.44], [1.63, 2.94, 35.03], [-1.98, 1.57, 35.01], [-7.35, 6.23, 34.25], [-5.25, 8.54, 34.25], [2.19, 5.83, 33.25], [0.05, 3.57, 33.26], [-6.77, 9.08, 32.6], [-6.24, 5.04, 32.48], [0.86, 1.62, 32.3], [0.18, 5.61, 32.19], [-5.28, 10.22, 31.36], [-6.03, 6.97, 31.55], [-5.08, 3.3, 44.6], [-4.25, 6.53, 44.6], [-2.17, 6.64, 43.83], [-1.46, 2.57, 43.9], [-3.5, 4.56, 43.59], [-4.1, 8.54, 43.52], [-3.47, 2.41, 42.86], [-1.4, 4.66, 42.9], [-2.86, 7.47, 41.86], [-4.98, 5.15, 41.88], [-2.89, 5.31, 41.11], [0.74, 6.72, 41.1], [-4.2, 3.16, 40.75], [-4.9, 7.21, 40.77], [-1.27, 6.46, 39.95], [-2.12, 3.32, 39.96], [-3.67, 6.0, 39.07], [-5.8, 3.7, 39.06], [-3.72, 3.86, 38.27], [-0.05, 5.24, 38.27], [-2.02, 7.14, 37.9], [-5.69, 5.75, 37.9], [-2.07, 5.0, 37.1], [-2.93, 1.86, 37.11], [-4.47, 4.52, 36.21], [-3.59, 7.67, 36.19], [-1.52, 7.82, 35.34], [-0.84, 3.8, 35.42], [-2.85, 5.64, 35.07], [-6.49, 4.29, 35.04], [-2.81, 3.52, 34.21], [-0.73, 5.8, 34.26], [-2.36, 8.6, 33.31], [-4.46, 6.19, 33.36], [-2.31, 6.4, 32.75], [-1.63, 2.43, 32.29], [-3.55, 4.36, 32.27], [-4.36, 8.24, 32.16], [-0.81, 7.65, 31.76], [-1.57, 4.65, 31.17]], "largest_force_eV_per_A": 0.048}, "notes_on_the_results": {"warnings": ["Alone, the slab of RuAs₂ has states deep in its gap, as a face that isn't fully reconstructed does. Its bare levels, the dipole and the work may therefore be far from a real surface's, and so may the line-up where the crystals hardly bond.", "The Fermi level has reached r²SCAN's own conduction band, whose carriers hold it back, so the barriers are less sure. The edges are read just behind the relaxed atoms."]}, "run_times": ["structure search with the learned potential PET-MAD and D3 (176 atoms): 292 s on 16 vCPUs (AMD EPYC).", "r²SCAN+rVV10 potentials and edges of a bulk crystal in our DFT code (6 atoms): 9 s on 16 vCPUs (AMD EPYC).", "HSE06 band edges of a bulk crystal in our DFT code (6 atoms): 8 s on 16 vCPUs (AMD EPYC).", "r²SCAN+rVV10 relaxation of a slab in our DFT code, 3 runs (80 to 176 atoms): 182 to 935 s each on 16 vCPUs (AMD EPYC, Intel Xeon).", "r²SCAN+rVV10 single point of a slab in our DFT code (176 atoms): 1,074 s on 60 vCPUs (Intel Xeon).", "r²SCAN+rVV10 single point of a slab in our DFT code, 2 runs (80 to 96 atoms): 143 to 299 s each on 16 vCPUs (Intel Xeon)."]}